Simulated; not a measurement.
{"series": "Thermal ALD on η₂-CuAl(001) from [CuCl]3", "what_changes": "the co-reactant", "about": "These values are gathered from the members' own records, and the series may have further members that aren't given here. A pair of members is compared in the methods that have both. The methods disagree on it if two put it in opposite orders, each by more than any stated margin, and it's otherwise too close to tell if one is within that margin. Signs are counted likewise. A percentage is null where the mean size is within the margin. Agreement between methods doesn't show that they're right.", "quantities": [{"quantity": "the lowest temperature at which the film grows, limited or not, in K", "methods_and_checks": ["Our own mean-field simulations of thermal ALD on one face of the film, every 25 °C from 50 to 650 °C, with rate constants from plane-wave DFT: rev-vdW-DF2's structures and vibrations, and each functional's single points. Doses are 10 Pa of the precursor for 2 s and 100 Pa of each co-reactant for 10 s. optB88-vdW is close kin to rev-vdW-DF2, and RPBE has no dispersion, which can give a molecule a false barrier to landing. The model has only the film's own surface and buries free carbon only where a quantity says so, so it can miss the decomposition that ends a real window. It assumes that by-products never return, so that an uphill cycle can run, that a dose of Si or B limits itself, and that just one layer of a compound film can react in a cycle, and mixes freely. It also assumes that H and a co-reactant's own species don't crowd the precursor's, though in DFT's layers they do. Many windows rest on that, so a note gives rev-vdW-DF2's value with shared crowding where it differs. Each cycle has its own list of steps, whose choice can change a carbon-bearing precursor's growth hundreds of times, and decide whether there is any. A full layer can jam, since a step's products need their whole size in it, which can give a false lack of growth. Growth can be very sensitive to those sizes: making one residue 7% smaller cut one cycle's a hundredfold, and giving fragments that differ only in H their own sizes, in place of one, moved some onsets by over 200 K, in several functionals alike. Growth counts as the film's where it's near its composition, the precursor doesn't go on depositing with its residues, and no one foreign solid stays favoured, with over one atom a nm² of its foreign elements on the face, through all the doses (in unlimited growth, the precursor's) of the last cycle, or of most of the last ones where they swing. One usually is after some dose, so a real film may be impure. Growth doesn't count as self-limited where a longer dose of the precursor, or of a co-reactant with Al or Zn, was found to raise the deposit steeply, to several layers. All four functionals put every checked deposition from a halide, a carbonyl or RuO4 too far uphill, by about half of its enthalpy's mean size, so a lack of growth, or etching, may be false even where they agree. This model missed our pass mark against published processes (70% of each outcome right, and temperatures within 50 K, better than guessing their median and 75% in order). So did an earlier version, whose cases guided its changes. It ran at its own doses, on flat faces, and is fitted to no case, but wasn't built blind to any. Growth counted, self-limited or not, at any temperature that the paper tried, unless one foreign solid stayed favoured. The figures are rev-vdW-DF2's. Its new cases are too few for a pass. Of 6 processes that grew the metal, it grew it in 3, but all of those are just old cases with one more dose. In 6 that grew an oxide or a nitride, it grew no metal, but nothing else either. For 7 precursors, its temperatures of decomposition were a mean 219 K from the published ones (42% of the absolute temperature; +162 K with its sign), or 120 K (23%; +40 K) if their carbon can become graphite, against 85 K for guessing their median. Many of the published ones are only upper bounds, and one is disputed. On the old cases, which are no test of the changes, it grew the metal in 19 of the 24 that did (RPBE in 4, and rev-vdW-DF2 in 2 if every adsorbate crowds every other), and wrongly in 3 of the 11 that didn't. It was off by 78 K (16%; +58 K) in 18 lowest reported temperatures of growth, against 47 K for guessing, and by 267 K (50%; +255 K) in 8 of decomposition, or 126 K (24%; +37 K) with graphite, against 86 K. Temperatures outside 50 to 650 °C count as those ends, and without graphite 9 of the 15 precursors didn't decompose below 650 °C. Most of the processes that grew the metal burn the ligands of Ru, Rh or Ir, and none confirms the model's growth from a chloride, or of a silicide or an aluminide. The model also missed our pass mark on published processes for Co, Cu, Ni, Pt, W and four nitrides, with no silicide or aluminide among them. They were listed beforehand, but the model was then changed after runs on closely related cycles, and a few weren't calculated. In rev-vdW-DF2 it grew the metal in 13 of 15 that did (7 if every adsorbate crowds every other, and 4 in RPBE), though two of those were only a Cu precursor's own decomposition. The count stayed at 13 until more of nitrogen's steps were added, which made it 14, but that came after these results had been seen, so the gain is no test. It grew the metal in just 2 of 12 more that had been set aside as poorer tests. It grew a conducting nitride in 2 of 10 that did, and only from 450 °C. Of 28 that gave an oxide, another nitride or nothing, it wrongly grew the conductor in 11 (4 with that crowding), and nothing in 14. With O₂ or O₃ as the only co-reactant, all 12 processes of Co, Cu, Ni and W really gave oxides, but it gave the metal in 7. It was off by a mean 122 K (23% of the absolute temperature; +89 K with its sign) in 11 lowest reported temperatures of growth, most of all on the nitrides, against 79 K for guessing their median. In 11 temperatures of decomposition, many only bounds and none on Cu or Ni, it was off by 264 K (51%; +264 K), or 135 K (26%; +84 K) with graphite, against 66 K. Those figures count as 650 °C the 2 that didn't grow below that, and the 7 that didn't decompose (1 with graphite)."], "members": [{"member": "Al(C2H5)3", "note": "None up to 923 K in rev-vdW-DF2. For this halide the functionals may err downhill. rev-vdW-DF2's enthalpy of 1/4 [CuCl]4(g) → Cu(s) + 1/2 Cl2(g) at 25 °C is 0.72 eV, 28% under ωB97M-V's 1.00 (which uses the metal's measured sublimation), and optB88-vdW's is near it. So their growth, above all by the precursor alone, may be false or begin too cold. Any metal from the precursor by itself grows at this compound face's rates, though it would soon cover the face, so such growth may be false. In rev-vdW-DF2 CuCl's dose is over 10,000 times its vapour pressure at 50 °C, so it would probably just condense there. The model doesn't let it, so any growth there may be false. At 275 °C in r²SCAN+rVV10 the cycles don't settle, but swing, and their mean is given. Such swings need the model's uniform layer, and may not be real. In rev-vdW-DF2 at 200 to 400 °C a dose converts or removes nearly all of the main solid in the one layer within reach, so with a deeper reach it might go on. Near or below the simulated amounts of Cl*, DFT's layers rebuild the face or react, so their saturation is unsure, and a real face may go on reacting.", "optB88-vdW": 523.0, "RPBE": 573.0}, {"member": "Al(CH3)2Cl and then H2", "note": "None up to 923 K in rev-vdW-DF2 and optB88-vdW. For this halide the functionals may err downhill. rev-vdW-DF2's enthalpy of 1/4 [CuCl]4(g) → Cu(s) + 1/2 Cl2(g) at 25 °C is 0.72 eV, 28% under ωB97M-V's 1.00 (which uses the metal's measured sublimation), and optB88-vdW's is near it. So their growth, above all by the precursor alone, may be false or begin too cold. Any metal from the precursor by itself grows at this compound face's rates, though it would soon cover the face, so such growth may be false. In rev-vdW-DF2 CuCl's dose is over 10,000 times its vapour pressure at 50 °C, so it would probably just condense there. The model doesn't let it, so any growth there may be false. Growth counts as self-limited at 575 to 650 °C in RPBE, though it's unlimited at a lower temperature. Only thresholds tell the two apart, so it may still rise in step with the dose. In rev-vdW-DF2 at 325 to 400 °C a dose converts or removes nearly all of the main solid in the one layer within reach, so with a deeper reach it might go on. Near or below the simulated amounts of CH3* and Cl*, DFT's layers rebuild the face or react, so their saturation is unsure, and a real face may go on reacting.", "RPBE": 648.0}, {"member": "Al(CH3)3", "note": "None up to 923 K in rev-vdW-DF2, optB88-vdW and RPBE. The cycles already deposit from 648 K in rev-vdW-DF2 (solid C), 673 K in optB88-vdW (solid C) and 648 K in RPBE (solid C), and only the favouring of that solid keeps this from counting. How much of it would form wasn't calculated. For this halide the functionals may err downhill. rev-vdW-DF2's enthalpy of 1/4 [CuCl]4(g) → Cu(s) + 1/2 Cl2(g) at 25 °C is 0.72 eV, 28% under ωB97M-V's 1.00 (which uses the metal's measured sublimation), and optB88-vdW's is near it. So their growth, above all by the precursor alone, may be false or begin too cold. Any metal from the precursor by itself grows at this compound face's rates, though it would soon cover the face, so such growth may be false. In rev-vdW-DF2 CuCl's dose is over 10,000 times its vapour pressure at 50 °C, so it would probably just condense there. The model doesn't let it, so any growth there may be false. In rev-vdW-DF2 at 300 to 400 °C a dose converts or removes nearly all of the main solid in the one layer within reach, so with a deeper reach it might go on. Near or below the simulated amounts of CH3*, C* and Cl*, DFT's layers rebuild the face or react, so their saturation is unsure, and a real face may go on reacting."}, {"member": "Al(CH3)3 and then H2", "note": "With shared crowding, 723 K. For this halide the functionals may err downhill. rev-vdW-DF2's enthalpy of 1/4 [CuCl]4(g) → Cu(s) + 1/2 Cl2(g) at 25 °C is 0.72 eV, 28% under ωB97M-V's 1.00 (which uses the metal's measured sublimation), and optB88-vdW's is near it. So their growth, above all by the precursor alone, may be false or begin too cold. Any metal from the precursor by itself grows at this compound face's rates, though it would soon cover the face, so such growth may be false. In rev-vdW-DF2 CuCl's dose is over 10,000 times its vapour pressure at 50 °C, so it would probably just condense there. The model doesn't let it, so any growth there may be false. In rev-vdW-DF2 at 325 to 400 °C a dose converts or removes nearly all of the main solid in the one layer within reach, so with a deeper reach it might go on. Near or below the simulated amounts of CH3* and Cl*, DFT's layers rebuild the face or react, so their saturation is unsure, and a real face may go on reacting.", "rev-vdW-DF2": 698.0, "optB88-vdW": 698.0, "RPBE": 648.0}, {"member": "Al(CH3CH(CH2)CH3)3", "note": "None up to 923 K in rev-vdW-DF2, r²SCAN+rVV10 and RPBE. For this halide the functionals may err downhill. rev-vdW-DF2's enthalpy of 1/4 [CuCl]4(g) → Cu(s) + 1/2 Cl2(g) at 25 °C is 0.72 eV, 28% under ωB97M-V's 1.00 (which uses the metal's measured sublimation), and optB88-vdW's is near it. So their growth, above all by the precursor alone, may be false or begin too cold. Any metal from the precursor by itself grows at this compound face's rates, though it would soon cover the face, so such growth may be false. In rev-vdW-DF2 CuCl's dose is over 10,000 times its vapour pressure at 50 °C, so it would probably just condense there. The model doesn't let it, so any growth there may be false. At 100 °C in r²SCAN+rVV10; 50 °C in optB88-vdW the cycles don't settle, but swing, and their mean is given. Such swings need the model's uniform layer, and may not be real. In rev-vdW-DF2 at 150 to 400 °C a dose converts or removes nearly all of the main solid in the one layer within reach, so with a deeper reach it might go on. Near or below the simulated amounts of Cl*, DFT's layers rebuild the face or react, so their saturation is unsure, and a real face may go on reacting.", "optB88-vdW": 398.0}, {"member": "Al(N(CH3)2)3 and then H2", "note": "None up to 923 K in rev-vdW-DF2, r²SCAN+rVV10 and optB88-vdW. How much of it would form wasn't calculated. For this halide the functionals may err downhill. rev-vdW-DF2's enthalpy of 1/4 [CuCl]4(g) → Cu(s) + 1/2 Cl2(g) at 25 °C is 0.72 eV, 28% under ωB97M-V's 1.00 (which uses the metal's measured sublimation), and optB88-vdW's is near it. So their growth, above all by the precursor alone, may be false or begin too cold. Any metal from the precursor by itself grows at this compound face's rates, though it would soon cover the face, so such growth may be false. In rev-vdW-DF2 CuCl's dose is over 10,000 times its vapour pressure at 50 °C, so it would probably just condense there. The model doesn't let it, so any growth there may be false. At 175 °C in optB88-vdW the cycles don't settle, but swing, and their mean is given. Such swings need the model's uniform layer, and may not be real. In rev-vdW-DF2 at 150 to 400 °C a dose converts or removes nearly all of the main solid in the one layer within reach, so with a deeper reach it might go on. Near or below the simulated amounts of Cl*, DFT's layers rebuild the face or react, so their saturation is unsure, and a real face may go on reacting.", "RPBE": 373.0}, {"member": "AlCl3 and then H2", "note": "None up to 923 K in rev-vdW-DF2, r²SCAN+rVV10, optB88-vdW and RPBE. For this halide the functionals may err downhill. rev-vdW-DF2's enthalpy of 1/4 [CuCl]4(g) → Cu(s) + 1/2 Cl2(g) at 25 °C is 0.72 eV, 28% under ωB97M-V's 1.00 (which uses the metal's measured sublimation), and optB88-vdW's is near it. So their growth, above all by the precursor alone, may be false or begin too cold. Any metal from the precursor by itself grows at this compound face's rates, though it would soon cover the face, so such growth may be false. In rev-vdW-DF2 CuCl's dose is over 10,000 times its vapour pressure at 50 °C, so it would probably just condense there. The model doesn't let it, so any growth there may be false. Near or below the simulated amounts of Cl*, DFT's layers rebuild the face or react, so their saturation is unsure, and a real face may go on reacting."}, {"member": "AlH(CH3)2", "note": "For this halide the functionals may err downhill. rev-vdW-DF2's enthalpy of 1/4 [CuCl]4(g) → Cu(s) + 1/2 Cl2(g) at 25 °C is 0.72 eV, 28% under ωB97M-V's 1.00 (which uses the metal's measured sublimation), and optB88-vdW's is near it. So their growth, above all by the precursor alone, may be false or begin too cold. Any metal from the precursor by itself grows at this compound face's rates, though it would soon cover the face, so such growth may be false. AlCl3 leaves as fast as its vapour pressure in the model allows at 75 °C in optB88-vdW. That rate is an upper bound, and the pressure can be several powers of ten off, so any etching, onset or end of growth there is unsure. In rev-vdW-DF2 CuCl's dose is over 10,000 times its vapour pressure at 50 °C, so it would probably just condense there. The model doesn't let it, so any growth there may be false. In rev-vdW-DF2 at 50 to 400 °C a dose converts or removes nearly all of the main solid in the one layer within reach, so with a deeper reach it might go on. Near or below the simulated amounts of Cl*, DFT's layers rebuild the face or react, so their saturation is unsure, and a real face may go on reacting.", "rev-vdW-DF2": 348.0, "optB88-vdW": 373.0, "RPBE": 348.0}, {"member": "AlH3(N(CH3)3)", "note": "Perhaps lower in RPBE. With shared crowding, none. For this halide the functionals may err downhill. rev-vdW-DF2's enthalpy of 1/4 [CuCl]4(g) → Cu(s) + 1/2 Cl2(g) at 25 °C is 0.72 eV, 28% under ωB97M-V's 1.00 (which uses the metal's measured sublimation), and optB88-vdW's is near it. So their growth, above all by the precursor alone, may be false or begin too cold. Any metal from the precursor by itself grows at this compound face's rates, though it would soon cover the face, so such growth may be false. AlCl3 leaves as fast as its vapour pressure in the model allows at 50 to 100 °C in optB88-vdW. That rate is an upper bound, and the pressure can be several powers of ten off, so any etching, onset or end of growth there is unsure. In rev-vdW-DF2 CuCl's dose is over 10,000 times its vapour pressure at 50 °C, so it would probably just condense there. The model doesn't let it, so any growth there may be false. In rev-vdW-DF2 at 50 to 400 °C a dose converts or removes nearly all of the main solid in the one layer within reach, so with a deeper reach it might go on. Near or below the simulated amounts of Cl*, DFT's layers rebuild the face or react, so their saturation is unsure, and a real face may go on reacting.", "rev-vdW-DF2": 348.0, "optB88-vdW": 348.0, "RPBE": 323.0}, {"member": "AlI3 and then H2", "note": "None up to 923 K in rev-vdW-DF2, r²SCAN+rVV10, optB88-vdW and RPBE. For this halide the functionals may err downhill. rev-vdW-DF2's enthalpy of 1/4 [CuCl]4(g) → Cu(s) + 1/2 Cl2(g) at 25 °C is 0.72 eV, 28% under ωB97M-V's 1.00 (which uses the metal's measured sublimation), and optB88-vdW's is near it. So their growth, above all by the precursor alone, may be false or begin too cold. Any metal from the precursor by itself grows at this compound face's rates, though it would soon cover the face, so such growth may be false. In rev-vdW-DF2 CuCl's dose is over 10,000 times its vapour pressure at 50 °C, so it would probably just condense there. The model doesn't let it, so any growth there may be false. At 375 to 400 °C in RPBE the cycles don't settle, but swing, and their mean is given. Such swings need the model's uniform layer, and may not be real. Up to 400 °C the film is etched as CuI in only some functionals (375 to 400 °C in RPBE), so that may be their error. At 375 °C that gas's vapour pressure is about 1e-5 Pa in rev-vdW-DF2, 1e-8 Pa in r²SCAN+rVV10, 1e-5 Pa in optB88-vdW and 1e2 Pa in RPBE. Near or below the simulated amounts of Cl*, DFT's layers rebuild the face or react, so their saturation is unsure, and a real face may go on reacting."}]}, {"quantity": "the width of the film's window of self-limited growth up to 400 °C, in K (25 for each temperature in it)", "methods_and_checks": ["Our own mean-field simulations of thermal ALD on one face of the film, every 25 °C from 50 to 650 °C, with rate constants from plane-wave DFT: rev-vdW-DF2's structures and vibrations, and each functional's single points. Doses are 10 Pa of the precursor for 2 s and 100 Pa of each co-reactant for 10 s. optB88-vdW is close kin to rev-vdW-DF2, and RPBE has no dispersion, which can give a molecule a false barrier to landing. The model has only the film's own surface and buries free carbon only where a quantity says so, so it can miss the decomposition that ends a real window. It assumes that by-products never return, so that an uphill cycle can run, that a dose of Si or B limits itself, and that just one layer of a compound film can react in a cycle, and mixes freely. It also assumes that H and a co-reactant's own species don't crowd the precursor's, though in DFT's layers they do. Many windows rest on that, so a note gives rev-vdW-DF2's value with shared crowding where it differs. Each cycle has its own list of steps, whose choice can change a carbon-bearing precursor's growth hundreds of times, and decide whether there is any. A full layer can jam, since a step's products need their whole size in it, which can give a false lack of growth. Growth can be very sensitive to those sizes: making one residue 7% smaller cut one cycle's a hundredfold, and giving fragments that differ only in H their own sizes, in place of one, moved some onsets by over 200 K, in several functionals alike. Growth counts as the film's where it's near its composition, the precursor doesn't go on depositing with its residues, and no one foreign solid stays favoured, with over one atom a nm² of its foreign elements on the face, through all the doses (in unlimited growth, the precursor's) of the last cycle, or of most of the last ones where they swing. One usually is after some dose, so a real film may be impure. Growth doesn't count as self-limited where a longer dose of the precursor, or of a co-reactant with Al or Zn, was found to raise the deposit steeply, to several layers. All four functionals put every checked deposition from a halide, a carbonyl or RuO4 too far uphill, by about half of its enthalpy's mean size, so a lack of growth, or etching, may be false even where they agree. This model missed our pass mark against published processes (70% of each outcome right, and temperatures within 50 K, better than guessing their median and 75% in order). So did an earlier version, whose cases guided its changes. It ran at its own doses, on flat faces, and is fitted to no case, but wasn't built blind to any. Growth counted, self-limited or not, at any temperature that the paper tried, unless one foreign solid stayed favoured. The figures are rev-vdW-DF2's. Its new cases are too few for a pass. Of 6 processes that grew the metal, it grew it in 3, but all of those are just old cases with one more dose. In 6 that grew an oxide or a nitride, it grew no metal, but nothing else either. For 7 precursors, its temperatures of decomposition were a mean 219 K from the published ones (42% of the absolute temperature; +162 K with its sign), or 120 K (23%; +40 K) if their carbon can become graphite, against 85 K for guessing their median. Many of the published ones are only upper bounds, and one is disputed. On the old cases, which are no test of the changes, it grew the metal in 19 of the 24 that did (RPBE in 4, and rev-vdW-DF2 in 2 if every adsorbate crowds every other), and wrongly in 3 of the 11 that didn't. It was off by 78 K (16%; +58 K) in 18 lowest reported temperatures of growth, against 47 K for guessing, and by 267 K (50%; +255 K) in 8 of decomposition, or 126 K (24%; +37 K) with graphite, against 86 K. Temperatures outside 50 to 650 °C count as those ends, and without graphite 9 of the 15 precursors didn't decompose below 650 °C. Most of the processes that grew the metal burn the ligands of Ru, Rh or Ir, and none confirms the model's growth from a chloride, or of a silicide or an aluminide. The model also missed our pass mark on published processes for Co, Cu, Ni, Pt, W and four nitrides, with no silicide or aluminide among them. They were listed beforehand, but the model was then changed after runs on closely related cycles, and a few weren't calculated. In rev-vdW-DF2 it grew the metal in 13 of 15 that did (7 if every adsorbate crowds every other, and 4 in RPBE), though two of those were only a Cu precursor's own decomposition. The count stayed at 13 until more of nitrogen's steps were added, which made it 14, but that came after these results had been seen, so the gain is no test. It grew the metal in just 2 of 12 more that had been set aside as poorer tests. It grew a conducting nitride in 2 of 10 that did, and only from 450 °C. Of 28 that gave an oxide, another nitride or nothing, it wrongly grew the conductor in 11 (4 with that crowding), and nothing in 14. With O₂ or O₃ as the only co-reactant, all 12 processes of Co, Cu, Ni and W really gave oxides, but it gave the metal in 7. It was off by a mean 122 K (23% of the absolute temperature; +89 K with its sign) in 11 lowest reported temperatures of growth, most of all on the nitrides, against 79 K for guessing their median. In 11 temperatures of decomposition, many only bounds and none on Cu or Ni, it was off by 264 K (51%; +264 K), or 135 K (26%; +84 K) with graphite, against 66 K. Those figures count as 650 °C the 2 that didn't grow below that, and the 7 that didn't decompose (1 with graphite)."], "members": [{"member": "Al(C2H5)3", "note": "For this halide the functionals may err downhill. rev-vdW-DF2's enthalpy of 1/4 [CuCl]4(g) → Cu(s) + 1/2 Cl2(g) at 25 °C is 0.72 eV, 28% under ωB97M-V's 1.00 (which uses the metal's measured sublimation), and optB88-vdW's is near it. So their growth, above all by the precursor alone, may be false or begin too cold. Any metal from the precursor by itself grows at this compound face's rates, though it would soon cover the face, so such growth may be false. In rev-vdW-DF2 CuCl's dose is over 10,000 times its vapour pressure at 50 °C, so it would probably just condense there. The model doesn't let it, so any growth there may be false. At 275 °C in r²SCAN+rVV10 the cycles don't settle, but swing, and their mean is given. Such swings need the model's uniform layer, and may not be real. In rev-vdW-DF2 at 200 to 400 °C a dose converts or removes nearly all of the main solid in the one layer within reach, so with a deeper reach it might go on. Near or below the simulated amounts of Cl*, DFT's layers rebuild the face or react, so their saturation is unsure, and a real face may go on reacting.", "rev-vdW-DF2": 0.0, "r²SCAN+rVV10": 0.0, "optB88-vdW": 0.0, "RPBE": 0.0}, {"member": "Al(CH3)2Cl and then H2", "note": "For this halide the functionals may err downhill. rev-vdW-DF2's enthalpy of 1/4 [CuCl]4(g) → Cu(s) + 1/2 Cl2(g) at 25 °C is 0.72 eV, 28% under ωB97M-V's 1.00 (which uses the metal's measured sublimation), and optB88-vdW's is near it. So their growth, above all by the precursor alone, may be false or begin too cold. Any metal from the precursor by itself grows at this compound face's rates, though it would soon cover the face, so such growth may be false. In rev-vdW-DF2 CuCl's dose is over 10,000 times its vapour pressure at 50 °C, so it would probably just condense there. The model doesn't let it, so any growth there may be false. Growth counts as self-limited at 575 to 650 °C in RPBE, though it's unlimited at a lower temperature. Only thresholds tell the two apart, so it may still rise in step with the dose. In rev-vdW-DF2 at 325 to 400 °C a dose converts or removes nearly all of the main solid in the one layer within reach, so with a deeper reach it might go on. Near or below the simulated amounts of CH3* and Cl*, DFT's layers rebuild the face or react, so their saturation is unsure, and a real face may go on reacting.", "rev-vdW-DF2": 0.0, "optB88-vdW": 0.0}, {"member": "Al(CH3)3", "note": "For this halide the functionals may err downhill. rev-vdW-DF2's enthalpy of 1/4 [CuCl]4(g) → Cu(s) + 1/2 Cl2(g) at 25 °C is 0.72 eV, 28% under ωB97M-V's 1.00 (which uses the metal's measured sublimation), and optB88-vdW's is near it. So their growth, above all by the precursor alone, may be false or begin too cold. Any metal from the precursor by itself grows at this compound face's rates, though it would soon cover the face, so such growth may be false. In rev-vdW-DF2 CuCl's dose is over 10,000 times its vapour pressure at 50 °C, so it would probably just condense there. The model doesn't let it, so any growth there may be false. In rev-vdW-DF2 at 300 to 400 °C a dose converts or removes nearly all of the main solid in the one layer within reach, so with a deeper reach it might go on. Near or below the simulated amounts of CH3*, C* and Cl*, DFT's layers rebuild the face or react, so their saturation is unsure, and a real face may go on reacting.", "rev-vdW-DF2": 0.0, "r²SCAN+rVV10": 0.0, "optB88-vdW": 0.0, "RPBE": 0.0}, {"member": "Al(CH3)3 and then H2", "note": "For this halide the functionals may err downhill. rev-vdW-DF2's enthalpy of 1/4 [CuCl]4(g) → Cu(s) + 1/2 Cl2(g) at 25 °C is 0.72 eV, 28% under ωB97M-V's 1.00 (which uses the metal's measured sublimation), and optB88-vdW's is near it. So their growth, above all by the precursor alone, may be false or begin too cold. Any metal from the precursor by itself grows at this compound face's rates, though it would soon cover the face, so such growth may be false. In rev-vdW-DF2 CuCl's dose is over 10,000 times its vapour pressure at 50 °C, so it would probably just condense there. The model doesn't let it, so any growth there may be false. In rev-vdW-DF2 at 325 to 400 °C a dose converts or removes nearly all of the main solid in the one layer within reach, so with a deeper reach it might go on. Near or below the simulated amounts of CH3* and Cl*, DFT's layers rebuild the face or react, so their saturation is unsure, and a real face may go on reacting.", "rev-vdW-DF2": 0.0, "r²SCAN+rVV10": 0.0, "optB88-vdW": 0.0, "RPBE": 0.0}, {"member": "Al(CH3CH(CH2)CH3)3", "note": "For this halide the functionals may err downhill. rev-vdW-DF2's enthalpy of 1/4 [CuCl]4(g) → Cu(s) + 1/2 Cl2(g) at 25 °C is 0.72 eV, 28% under ωB97M-V's 1.00 (which uses the metal's measured sublimation), and optB88-vdW's is near it. So their growth, above all by the precursor alone, may be false or begin too cold. Any metal from the precursor by itself grows at this compound face's rates, though it would soon cover the face, so such growth may be false. In rev-vdW-DF2 CuCl's dose is over 10,000 times its vapour pressure at 50 °C, so it would probably just condense there. The model doesn't let it, so any growth there may be false. At 100 °C in r²SCAN+rVV10; 50 °C in optB88-vdW the cycles don't settle, but swing, and their mean is given. Such swings need the model's uniform layer, and may not be real. In rev-vdW-DF2 at 150 to 400 °C a dose converts or removes nearly all of the main solid in the one layer within reach, so with a deeper reach it might go on. Near or below the simulated amounts of Cl*, DFT's layers rebuild the face or react, so their saturation is unsure, and a real face may go on reacting.", "rev-vdW-DF2": 0.0, "r²SCAN+rVV10": 0.0, "optB88-vdW": 0.0, "RPBE": 0.0}, {"member": "Al(N(CH3)2)3 and then H2", "note": "For this halide the functionals may err downhill. rev-vdW-DF2's enthalpy of 1/4 [CuCl]4(g) → Cu(s) + 1/2 Cl2(g) at 25 °C is 0.72 eV, 28% under ωB97M-V's 1.00 (which uses the metal's measured sublimation), and optB88-vdW's is near it. So their growth, above all by the precursor alone, may be false or begin too cold. Any metal from the precursor by itself grows at this compound face's rates, though it would soon cover the face, so such growth may be false. In rev-vdW-DF2 CuCl's dose is over 10,000 times its vapour pressure at 50 °C, so it would probably just condense there. The model doesn't let it, so any growth there may be false. At 175 °C in optB88-vdW the cycles don't settle, but swing, and their mean is given. Such swings need the model's uniform layer, and may not be real. In rev-vdW-DF2 at 150 to 400 °C a dose converts or removes nearly all of the main solid in the one layer within reach, so with a deeper reach it might go on. Near or below the simulated amounts of Cl*, DFT's layers rebuild the face or react, so their saturation is unsure, and a real face may go on reacting.", "rev-vdW-DF2": 0.0, "r²SCAN+rVV10": 0.0, "optB88-vdW": 0.0, "RPBE": 0.0}, {"member": "AlCl3 and then H2", "note": "For this halide the functionals may err downhill. rev-vdW-DF2's enthalpy of 1/4 [CuCl]4(g) → Cu(s) + 1/2 Cl2(g) at 25 °C is 0.72 eV, 28% under ωB97M-V's 1.00 (which uses the metal's measured sublimation), and optB88-vdW's is near it. So their growth, above all by the precursor alone, may be false or begin too cold. Any metal from the precursor by itself grows at this compound face's rates, though it would soon cover the face, so such growth may be false. In rev-vdW-DF2 CuCl's dose is over 10,000 times its vapour pressure at 50 °C, so it would probably just condense there. The model doesn't let it, so any growth there may be false. Near or below the simulated amounts of Cl*, DFT's layers rebuild the face or react, so their saturation is unsure, and a real face may go on reacting.", "rev-vdW-DF2": 0.0, "r²SCAN+rVV10": 0.0, "optB88-vdW": 0.0, "RPBE": 0.0}, {"member": "AlH(CH3)2", "note": "With shared crowding, 50 K. For this halide the functionals may err downhill. rev-vdW-DF2's enthalpy of 1/4 [CuCl]4(g) → Cu(s) + 1/2 Cl2(g) at 25 °C is 0.72 eV, 28% under ωB97M-V's 1.00 (which uses the metal's measured sublimation), and optB88-vdW's is near it. So their growth, above all by the precursor alone, may be false or begin too cold. Any metal from the precursor by itself grows at this compound face's rates, though it would soon cover the face, so such growth may be false. AlCl3 leaves as fast as its vapour pressure in the model allows at 75 °C in optB88-vdW. That rate is an upper bound, and the pressure can be several powers of ten off, so any etching, onset or end of growth there is unsure. In rev-vdW-DF2 CuCl's dose is over 10,000 times its vapour pressure at 50 °C, so it would probably just condense there. The model doesn't let it, so any growth there may be false. In rev-vdW-DF2 at 50 to 400 °C a dose converts or removes nearly all of the main solid in the one layer within reach, so with a deeper reach it might go on. Near or below the simulated amounts of Cl*, DFT's layers rebuild the face or react, so their saturation is unsure, and a real face may go on reacting.", "rev-vdW-DF2": 0.0, "r²SCAN+rVV10": 0.0, "optB88-vdW": 0.0, "RPBE": 0.0}, {"member": "AlH3(N(CH3)3)", "note": "For this halide the functionals may err downhill. rev-vdW-DF2's enthalpy of 1/4 [CuCl]4(g) → Cu(s) + 1/2 Cl2(g) at 25 °C is 0.72 eV, 28% under ωB97M-V's 1.00 (which uses the metal's measured sublimation), and optB88-vdW's is near it. So their growth, above all by the precursor alone, may be false or begin too cold. Any metal from the precursor by itself grows at this compound face's rates, though it would soon cover the face, so such growth may be false. AlCl3 leaves as fast as its vapour pressure in the model allows at 50 to 100 °C in optB88-vdW. That rate is an upper bound, and the pressure can be several powers of ten off, so any etching, onset or end of growth there is unsure. In rev-vdW-DF2 CuCl's dose is over 10,000 times its vapour pressure at 50 °C, so it would probably just condense there. The model doesn't let it, so any growth there may be false. In rev-vdW-DF2 at 50 to 400 °C a dose converts or removes nearly all of the main solid in the one layer within reach, so with a deeper reach it might go on. Near or below the simulated amounts of Cl*, DFT's layers rebuild the face or react, so their saturation is unsure, and a real face may go on reacting.", "rev-vdW-DF2": 0.0, "r²SCAN+rVV10": 0.0, "optB88-vdW": 0.0, "RPBE": 0.0}, {"member": "AlI3 and then H2", "note": "For this halide the functionals may err downhill. rev-vdW-DF2's enthalpy of 1/4 [CuCl]4(g) → Cu(s) + 1/2 Cl2(g) at 25 °C is 0.72 eV, 28% under ωB97M-V's 1.00 (which uses the metal's measured sublimation), and optB88-vdW's is near it. So their growth, above all by the precursor alone, may be false or begin too cold. Any metal from the precursor by itself grows at this compound face's rates, though it would soon cover the face, so such growth may be false. In rev-vdW-DF2 CuCl's dose is over 10,000 times its vapour pressure at 50 °C, so it would probably just condense there. The model doesn't let it, so any growth there may be false. At 375 to 400 °C in RPBE the cycles don't settle, but swing, and their mean is given. Such swings need the model's uniform layer, and may not be real. Up to 400 °C the film is etched as CuI in only some functionals (375 to 400 °C in RPBE), so that may be their error. At 375 °C that gas's vapour pressure is about 1e-5 Pa in rev-vdW-DF2, 1e-8 Pa in r²SCAN+rVV10, 1e-5 Pa in optB88-vdW and 1e2 Pa in RPBE. Near or below the simulated amounts of Cl*, DFT's layers rebuild the face or react, so their saturation is unsure, and a real face may go on reacting.", "rev-vdW-DF2": 0.0, "r²SCAN+rVV10": 0.0, "optB88-vdW": 0.0, "RPBE": 0.0}]}]}